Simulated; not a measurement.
{"material": "Pca2₁ HfO₂(100) on Pna2₁ MgSiN₂(010)", "family": "junctions of semiconductors and insulators", "design": {"substrate": "MgSiN2", "film": "HfO2 Pca2_1", "fit": 1}, "method": "One abrupt interface between two stoichiometric slabs in vacuum, at 0 K, with the film strained to the substrate. Indices are on the axes of each space group's standard setting. Each crystal was relaxed beforehand in r²SCAN+rVV10 in VASP. The learned potential PET-MAD ranked its faces and endings, and with D3 chose the arrangement, and but for magnetic metals and some other magnets set the film's thinning and inner displacements and each slab's far face, which DFT holds as they are. r²SCAN+rVV10 in our DFT code (PAW, 480 eV, dipole correction) relaxed up to 6 Å on each side of the interface, and the same atoms of each slab alone, for up to three pairs of endings. The values are those of the pair with the highest work of separation less the cost of its two cuts, which is the potential's less what the bare slabs gain in DFT. Band edges are those of the unstrained bulk crystals in HSE06, plus any spin–orbit shift from r²SCAN in VASP, lined up by the atoms' potentials in each slab's middle, and followed to the interface along any field there.", "check_against_measurements": {"summary": "The valence offsets were compared with published measurements on 103 pairs, whatever face was measured, and the conduction offsets on 40, many of them derived from measured gaps. They were 0.91 and 0.93 eV off (root mean square). Half of the valence offsets were within 0.38 eV, but 19 missed by over 1 eV, and the worst by 3.9 eV. Sorted afterwards, those with a face that is said to be made neutral by a partly filled plane, or with a warning of a field, did no better than predicting no change, and those with a gap of over 6 eV were about 1.2 eV off. The work and the dipole are unchecked. About a fifth of the library was added after this comparison: most of its magnets, ordered alloys and semimetals, every crystal of over 24 atoms, and those with Pr, Nd or a noble gas.", "properties": {"valence offset": {"bar": "missed, with a mean error in a change of 0.92 eV, against a bar of 0.35 and 1.76 for predicting no change", "least_change_taken_as_resolved": "0.95 eV"}, "conduction offset": {"bar": "missed, with a mean error in a change of 0.70 eV, against a bar of 0.35 and 1.42 for predicting no change", "least_change_taken_as_resolved": "0.95 eV"}}}, "warnings": ["Nothing tests how far the two crystals would react in time, or whether this interface could be grown. Other faces, endings or oxygen contents can give very different values."], "caution": "Some of these results are doubtful; see the notes after them.", "substrate": {"formula": "MgSiN2", "space_group": "Pna2_1", "lattice_lengths_A": [5.261, 6.445, 4.974], "face": "(010)", "cells_in_the_ending": 1, "outer_planes_before_relaxing": "MgSiN, N at 0.4 Å, MgSiN at 1.7 Å, N at 2.0 Å", "on_the_relaxed_bare_face": "each element's outermost atom lies at a depth of 0.0 Å for N, 0.2 Å for Mg and 0.5 Å for Si", "hse06_gap_eV": 5.59, "r2scan_rvv10_gap_without_spin_orbit_coupling_eV": 4.77, "spin_orbit_coupling_included": false, "bare_ionisation_energy_eV": 6.52, "bare_electron_affinity_eV": 0.94}, "film": {"formula": "HfO2", "space_group": "Pca2_1", "lattice_lengths_A": [5.223, 5.015, 5.037], "face": "(100)", "cells_in_the_ending": 1, "outer_planes_before_relaxing": "O, O at 0.5 Å, Hf at 1.1 Å, Hf at 1.4 Å (the cut goes through a plane of O₂, and leaves it partly filled, with O)", "on_the_relaxed_bare_face": "each element's outermost atom lies at a depth of 0.0 Å for O and 0.9 Å for Hf", "note": "The lattice lengths are the unstrained crystal's, and the bare levels the strained film's.", "hse06_gap_eV": 6.04, "r2scan_rvv10_gap_without_spin_orbit_coupling_eV": 4.95, "spin_orbit_coupling_included": true, "bare_ionisation_energy_eV": 8.9, "bare_electron_affinity_eV": 2.86}, "fit": "1 cell of HfO₂(100) on 1 of MgSiN₂(010), with [010] along [001], in 26.2 Å² and 90 atoms; the film is strained by +4.4% and −0.8% in the plane and −0.7% along its normal", "values": {"valence_offset_eV": -1.15, "conduction_offset_eV": -0.7, "work_of_separation_J_per_m2": 3.53, "shortest_distance_across_A": 1.66, "interface_dipole_eV": 1.22, "alignment": "staggered (type II), with the lower conduction edge in HfO₂ and the higher valence edge in MgSiN₂"}, "standard_errors": {}, "definitions": {"valence_offset_eV": "The film's valence edge less the substrate's.", "conduction_offset_eV": "The film's conduction edge less the substrate's.", "work_of_separation_J_per_m2": "The energy to part the interface into two relaxed slabs, with the film still strained.", "shortest_distance_across_A": "The shortest distance between an atom of the substrate and one of the film.", "interface_dipole_eV": "How far joining raises the film's levels against the substrate's, from where a common vacuum level puts them."}, "search": ["the learned potential PET-MAD, with D3's dispersion, relaxed 64 placings of 2 pairs of endings, and has a work of separation of 3.43 J/m² for this one", "MgSiN₂ ends, before relaxing and in one cell of its face, in MgSiN, N at 0.4 Å, MgSiN at 1.7 Å, N at 2.0 Å", "HfO₂ ends, before relaxing and in one cell of its face, in O, O at 0.5 Å, Hf at 1.1 Å, Hf at 1.4 Å (the cut goes through a plane of O₂, and leaves it partly filled, with O)"], "other_endings": ["in the same DFT with MgSiN₂ ending in another arrangement of the same planes, which ranks 0.40 J/m² behind: valence offset −0.90 eV, conduction offset −0.44 eV, dipole +1.50 eV and work of separation 3.30 J/m², with a bare ionisation energy of 6.50 eV for MgSiN₂ and O–Si nearest across (its joined cell's furthest atom, of O, moved 0.39 Å)"], "bonding": "shortest distance across 1.66 Å (O–Si, the film's atom first); contacts within 1.17 times their covalent radii and 0.7 Å of both atoms' shortest: O–Si 3.8 per nm² at 1.66 Å, O–Mg 3.8 per nm² at 1.90 Å, Hf–N 7.6 per nm² at 2.10–2.36 Å", "structure": {"cell_A": [[4.974, 0.0, 0.0], [0.0, 5.261, 0.0], [0.0, 0.0, 50.4]], "symbols": "N Si Mg N N Mg Si N N Si Mg N N Mg Si N N Si Mg N N Mg Si N N Si Mg N N Mg Si N N Si Mg N N Mg Si N N Si Mg N N Mg Si N O O Hf Hf O O O O Hf Hf O O O O Hf Hf O O O O Hf Hf O O O O Hf Hf O O O O Hf Hf O O O O Hf Hf O O", "substrate_atoms": 48, "positions_from_the_learned_potential_A": [[2.89, 2.1, 6.93], [2.35, 0.65, 7.42], [4.92, 2.17, 7.09], [0.72, 0.27, 7.33], [3.2, 4.99, 8.55], [2.48, 3.12, 8.66], [4.93, 4.89, 8.73], [0.38, 3.2, 8.91], [0.38, 0.57, 10.15], [4.91, 2.27, 10.32], [2.49, 0.45, 10.39], [3.18, 2.39, 10.52], [0.7, 2.89, 11.75], [4.97, 4.82, 11.93], [2.42, 3.0, 11.95], [2.87, 4.69, 12.14], [2.87, 2.06, 13.36], [2.42, 0.37, 13.55], [4.97, 2.19, 13.57], [0.69, 0.26, 13.74], [3.18, 5.0, 14.98], [2.48, 3.07, 15.15], [4.91, 4.89, 15.17], [0.38, 3.2, 15.36], [0.38, 0.57, 16.58], [4.91, 2.26, 16.77], [2.48, 0.44, 16.79], [3.18, 2.37, 16.97], [0.69, 2.89, 18.2], [4.97, 4.82, 18.38], [2.42, 3.0, 18.39], [2.87, 4.69, 18.58], [2.87, 2.06, 19.8], [2.43, 0.37, 20.0], [4.97, 2.19, 20.03], [0.7, 0.26, 20.18], [3.18, 5.0, 21.42], [2.48, 3.08, 21.57], [4.91, 4.9, 21.61], [0.39, 3.22, 21.82], [0.39, 0.6, 22.99], [4.9, 2.26, 23.23], [2.48, 0.42, 23.27], [3.17, 2.35, 23.34], [0.68, 2.9, 24.69], [4.93, 4.84, 24.71], [2.43, 3.0, 24.75], [2.91, 4.61, 25.03], [3.58, 1.65, 43.47], [1.13, 4.11, 43.29], [2.39, 0.31, 42.6], [4.82, 2.86, 42.37], [0.92, 1.26, 41.69], [3.56, 4.32, 41.54], [3.51, 1.64, 40.89], [0.88, 3.78, 40.58], [4.71, 0.21, 40.01], [2.33, 2.76, 39.63], [1.36, 0.99, 39.08], [3.7, 4.14, 38.72], [3.71, 1.48, 38.34], [1.38, 3.57, 37.9], [2.38, 0.16, 37.37], [4.69, 2.79, 37.02], [0.72, 0.94, 36.49], [3.34, 4.12, 35.99], [3.34, 1.49, 35.81], [0.71, 3.57, 35.31], [4.69, 0.16, 34.78], [2.38, 2.79, 34.43], [1.38, 0.94, 33.9], [3.73, 4.12, 33.4], [3.73, 1.49, 33.21], [1.38, 3.57, 32.71], [2.38, 0.16, 32.19], [4.69, 2.79, 31.84], [0.72, 0.94, 31.31], [3.36, 4.12, 30.79], [3.31, 1.48, 30.65], [0.75, 3.61, 30.13], [4.68, 0.14, 29.62], [2.4, 2.82, 29.23], [1.18, 1.21, 28.56], [3.74, 4.03, 28.15], [3.66, 1.32, 28.19], [1.37, 3.65, 27.52], [2.41, 0.1, 26.94], [4.94, 2.34, 26.9], [0.56, 0.58, 26.21], [3.02, 2.04, 25.97]], "relaxed_positions_A": [[2.89, 2.1, 6.93], [2.35, 0.65, 7.42], [4.92, 2.17, 7.09], [0.72, 0.27, 7.33], [3.2, 4.99, 8.55], [2.48, 3.12, 8.66], [4.93, 4.89, 8.73], [0.38, 3.2, 8.91], [0.38, 0.57, 10.15], [4.91, 2.27, 10.32], [2.49, 0.45, 10.39], [3.18, 2.39, 10.52], [0.7, 2.89, 11.75], [4.97, 4.82, 11.93], [2.42, 3.0, 11.95], [2.87, 4.69, 12.14], [2.87, 2.06, 13.36], [2.42, 0.37, 13.55], [4.97, 2.19, 13.57], [0.69, 0.26, 13.74], [3.18, 5.0, 14.98], [2.48, 3.07, 15.15], [4.91, 4.89, 15.17], [0.38, 3.2, 15.36], [0.38, 0.57, 16.58], [4.91, 2.26, 16.77], [2.48, 0.44, 16.79], [3.18, 2.37, 16.97], [0.69, 2.89, 18.2], [4.97, 4.82, 18.38], [2.42, 3.0, 18.39], [2.87, 4.69, 18.58], [2.87, 2.06, 19.8], [2.42, 0.37, 20.0], [4.97, 2.19, 20.03], [0.69, 0.26, 20.19], [3.18, 5.0, 21.43], [2.48, 3.07, 21.58], [4.91, 4.9, 21.62], [0.39, 3.22, 21.84], [0.39, 0.59, 23.01], [4.9, 2.26, 23.24], [2.48, 0.42, 23.28], [3.16, 2.35, 23.36], [0.66, 2.89, 24.72], [4.94, 4.84, 24.74], [2.42, 2.99, 24.77], [2.91, 4.61, 25.05], [3.59, 1.65, 43.48], [1.15, 4.12, 43.3], [2.4, 0.31, 42.61], [4.83, 2.86, 42.38], [0.93, 1.26, 41.7], [3.57, 4.32, 41.56], [3.52, 1.64, 40.9], [0.89, 3.78, 40.59], [4.73, 0.21, 40.02], [2.34, 2.76, 39.65], [1.37, 1.0, 39.09], [3.71, 4.14, 38.73], [3.72, 1.49, 38.35], [1.39, 3.57, 37.91], [2.39, 0.16, 37.38], [4.7, 2.8, 37.03], [0.73, 0.94, 36.5], [3.35, 4.12, 36.0], [3.35, 1.49, 35.82], [0.73, 3.57, 35.32], [4.7, 0.17, 34.79], [2.39, 2.8, 34.44], [1.39, 0.94, 33.91], [3.74, 4.12, 33.41], [3.74, 1.49, 33.23], [1.39, 3.57, 32.73], [2.39, 0.16, 32.2], [4.7, 2.8, 31.85], [0.73, 0.94, 31.32], [3.36, 4.12, 30.81], [3.32, 1.48, 30.67], [0.75, 3.6, 30.15], [4.69, 0.14, 29.62], [2.41, 2.81, 29.24], [1.19, 1.21, 28.59], [3.75, 4.04, 28.17], [3.67, 1.33, 28.21], [1.38, 3.65, 27.55], [2.42, 0.1, 26.96], [4.94, 2.35, 26.91], [0.56, 0.58, 26.24], [3.01, 2.04, 26.0]], "largest_force_eV_per_A": 0.014}, "notes_on_the_results": {"warnings": ["HfO₂'s bare levels, and so the dipole, are those of its partly filled plane, and may be far from a real surface's. So may the line-up, where the crystals hardly bond.", "The joined cell has rearranged, moving an atom of O in HfO₂ by 2.1 Å, and another search could end elsewhere."]}, "run_times": ["structure search with the learned potential PET-MAD and D3 (90 atoms): 293 s on 16 vCPUs (AMD EPYC).", "r²SCAN+rVV10 potentials and edges of a bulk crystal in our DFT code, 2 runs (12 to 16 atoms): 6 to 10 s each on 16 vCPUs (AMD EPYC, Intel Xeon).", "HSE06 band edges of a bulk crystal in our DFT code, 2 runs (12 to 16 atoms): 11 to 16 s each on 16 vCPUs (AMD EPYC).", "r²SCAN+rVV10 relaxation of a slab in our DFT code, 5 runs (42 to 90 atoms): 53 to 373 s each on 16 vCPUs (Intel Xeon).", "r²SCAN+rVV10 single point of a slab in our DFT code, 5 runs (42 to 90 atoms): 24 to 136 s each on 16 vCPUs (AMD EPYC, Intel Xeon)."]}